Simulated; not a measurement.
{"formula": "CaSn2O5", "space_group": "P-1", "property": "band gap", "method": {"name": "HSE06, without phonons or spin–orbit coupling, but for the values that name the coupling", "program": "dft", "known_error": "In our tests on 31 oxides and halides of Zn, Cd, Ga, In, Ge, Sn or Sb, HSE06's gap was nearly always narrower than the measured one, by 0.55 eV on average."}, "notes": ["HSE06's band edges were sought on its k-mesh, at points where the ground state's bands lie at or near their edges, and where its own levels pointed to a narrower gap. So a place that symmetry doesn't fix is usually taken from those bands, and is only rough.", "The change that spin–orbit coupling makes to the gap is from HSE06 made self-consistent with it.", "Coordinates of k are in the reciprocal axes of the conventional cell."], "caution": "The crystal's structure or ground state is in some doubt; see the notes after the results.", "structure": {"cell": {"a": 5.417, "b": 6.108, "c": 7.461, "alpha": 108.29, "beta": 92.13, "gamma": 114.24}, "sites": [["Ca", "2i", 0.3464, 0.7024, 0.2499], ["Sn", "1a", 0, 0, 0], ["Sn", "1b", 0, 0, 0.5], ["Sn", "2i", 0.3706, 0.7363, 0.7628], ["O", "2i", 0.0256, 0.669, 0.871], ["O", "2i", 0.2032, 0.0309, 0.2626], ["O", "2i", 0.263, 0.8581, 0.5656], ["O", "2i", 0.3036, 0.371, 0.6477], ["O", "2i", 0.407, 0.1786, 0.9767]], "relaxed_in": "r²SCAN", "starting_structure": "a guess, made by putting other elements into another crystal's structure, and relaxing or resizing it with learned potentials"}, "values": {"band_gap_eV": 3.5, "gap_type": "indirect", "valence_top_at": "near k = (0.05, 0.52, −0.33)", "conduction_bottom_at": "Γ", "least_direct_gap_eV": 3.66, "least_direct_gap_at": "Γ", "band_gap_with_spin_orbit_eV": 3.51, "least_direct_gap_with_spin_orbit_eV": 3.66}, "ground_state": {"method": "r²SCAN", "program": "dft", "energy_above_hull_meV_per_atom": 68, "band_gap_eV": 2.5, "band_gap_with_spin_orbit_eV": 2.5, "magnetic_order": "none"}, "notes_on_the_results": {"notes": ["The remaining notes are on the crystal's structure and ground state.", "Learned potentials relaxed some other structures of this formula and put them higher, and DFT didn't calculate them, so one may still be lower."]}, "run_times": {"this_property": ["HSE06 single point with band energies, 2 runs (16 atoms): 12 s (18 k-points, bands at 1 k-point) and 30 s (60 k-points, bands at 4 k-points) on 16 vCPUs (AMD EPYC).", "HSE06+SOC single point with band energies (16 atoms, 18 k-points, bands at 1 k-point): 94 s on 16 vCPUs (AMD EPYC).", "Together these used 36 vCPU-minutes."]}}